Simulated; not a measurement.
{"series": "A film of HfO₂, 8 cation planes thick, at the polar bulk's lattice, between Ti-ended TiN(111) electrodes", "what_changes": "the film's phase, on a face of the fluorite's cube", "about": "These values are gathered from the members' own records, and the series may have further members that aren't given here. A pair of members is compared in the methods that have both. The methods disagree on it if two put it in opposite orders, each by more than any stated margin, and it's otherwise too close to tell if one is within that margin. Signs are counted likewise. A percentage is null where the mean size is within the margin. Agreement between methods doesn't show that they're right.", "quantities": [{"quantity": "the mean of the two faces' electron barriers, with HSE06's band edges, in eV", "methods_and_checks": ["Each is a shorted, periodic stack at 0 K, relaxed in r²SCAN+rVV10 in VASP from one domain, with interfaces that the learned potential PET-MAD proposed. The other methods are single points on that structure. The electrodes are strained onto the film, by amounts and in cells that can differ between members. An alloy is one ordered arrangement. A stack with an electrode of pure Fe, Co or Ni has collinear spin, and any other has no spin, even if it's magnetic. A barrier is the distance from the Fermi level to the film's band edge, extrapolated to its outermost cations along the straight line of the electrostatic potential at its middle's atoms, whose slope is the field. In a polar (001) fluorite that line is fitted with a tail from each face, which falls to 31% a plane, so its field is the one that the middle would have without the faces' distortions. The values with HSE06's edges are r²SCAN+rVV10's, moved by HSE06's shift of the edge in the film's bulk, so for one bulk their changes are r²SCAN+rVV10's own. These ideal interfaces miss our marks against measured ones, which are rough, oxidised and full of defects. Our 52 barriers with HSE06's edges are a mean of 0.6 eV (28%) off, counting three that we couldn't calculate as wholly wrong, and their changes between electrodes 0.47 eV (94%), with 71% of signs right. In GaN the Fermi level always came out too near the valence band, by up to 1.2 eV. In our own tests, HSE06 in the whole stack differed from its edges alone by a mean of 0.15 eV, and by up to 0.7 (25%). An electrode twice as thick moved two stacks' barriers by up to 0.07 eV (3%), and Quantum ESPRESSO matched VASP's PBEsol barriers to a mean of 0.01 eV (under 1%). Faces of nearly the same energy can have very different barriers, and the search can miss a lower one. Between HfO₂, Hf₀.₅Zr₀.₅O₂ and ZrO₂ on one electrode, beyond the usual shift between those films, 30% of the barriers differed by over 0.25 eV (14% of their mean), and the worst by 2.5 eV, which can reverse the change on switching. So such a difference may come from the face that was found, and not from the film or electrode."], "members": [{"member": "monoclinic (P2₁/c)", "note": "The film is reconstructed at a face, which can move a barrier by several tenths of an eV. It has doubts on spin.", "HSE06's edges on r²SCAN+rVV10's line-up": 0.98}, {"member": "polar (Pca2₁)", "HSE06's edges on r²SCAN+rVV10's line-up": 1.63}, {"member": "tetragonal (P4₂/nmc)", "HSE06's edges on r²SCAN+rVV10's line-up": 1.2}]}, {"quantity": "the mean of the two faces' electron barriers, in eV", "methods_and_checks": ["Each is a shorted, periodic stack at 0 K, relaxed in r²SCAN+rVV10 in VASP from one domain, with interfaces that the learned potential PET-MAD proposed. The other methods are single points on that structure. The electrodes are strained onto the film, by amounts and in cells that can differ between members. An alloy is one ordered arrangement. A stack with an electrode of pure Fe, Co or Ni has collinear spin, and any other has no spin, even if it's magnetic. A barrier is the distance from the Fermi level to the film's band edge, extrapolated to its outermost cations along the straight line of the electrostatic potential at its middle's atoms, whose slope is the field. In a polar (001) fluorite that line is fitted with a tail from each face, which falls to 31% a plane, so its field is the one that the middle would have without the faces' distortions. These ideal interfaces miss our marks against measured ones, which are rough, oxidised and full of defects. Our 52 barriers with HSE06's edges are a mean of 0.6 eV (28%) off, counting three that we couldn't calculate as wholly wrong, and their changes between electrodes 0.47 eV (94%), with 71% of signs right. In GaN the Fermi level always came out too near the valence band, by up to 1.2 eV. In our own tests, HSE06 in the whole stack differed from its edges alone by a mean of 0.15 eV, and by up to 0.7 (25%). An electrode twice as thick moved two stacks' barriers by up to 0.07 eV (3%), and Quantum ESPRESSO matched VASP's PBEsol barriers to a mean of 0.01 eV (under 1%). Faces of nearly the same energy can have very different barriers, and the search can miss a lower one. Between HfO₂, Hf₀.₅Zr₀.₅O₂ and ZrO₂ on one electrode, beyond the usual shift between those films, 30% of the barriers differed by over 0.25 eV (14% of their mean), and the worst by 2.5 eV, which can reverse the change on switching. So such a difference may come from the face that was found, and not from the film or electrode."], "members": [{"member": "monoclinic (P2₁/c)", "note": "The film is reconstructed at a face, which can move a barrier by several tenths of an eV. It has doubts on spin.", "r²SCAN+rVV10": 0.58, "PBEsol": 0.42, "LDA": 0.37, "RPBE": 0.51, "TASK": 0.89}, {"member": "polar (Pca2₁)", "r²SCAN+rVV10": 1.2, "PBEsol": 1.04, "LDA": 0.97, "RPBE": 1.13, "TASK": 1.58}, {"member": "tetragonal (P4₂/nmc)", "r²SCAN+rVV10": 0.82, "PBEsol": 0.63, "LDA": 0.6, "RPBE": 0.78, "TASK": 1.1}], "agreement": {"margin": 0.05, "all methods": {"on_each_member's_sign": {"agree": 3, "disagree": 0}, "on_each_pair's_order": {"agree": 3, "disagree": 0}}, "PBEsol against r²SCAN+rVV10": {"on_each_member's_sign": {"agree": 3, "disagree": 0}, "on_each_pair's_order": {"agree": 3, "disagree": 0}, "mean_difference": -0.17, "mean_absolute_difference_as_percent_of_the_mean_size": 19.6, "mean_absolute_difference_in_changes_between_members_as_percent_of_their_mean_size": 4.8}, "LDA against r²SCAN+rVV10": {"on_each_member's_sign": {"agree": 3, "disagree": 0}, "on_each_pair's_order": {"agree": 3, "disagree": 0}, "mean_difference": -0.22, "mean_absolute_difference_as_percent_of_the_mean_size": 25.4, "mean_absolute_difference_in_changes_between_members_as_percent_of_their_mean_size": 3.2}, "RPBE against r²SCAN+rVV10": {"on_each_member's_sign": {"agree": 3, "disagree": 0}, "on_each_pair's_order": {"agree": 3, "disagree": 0}, "mean_difference": -0.06, "mean_absolute_difference_as_percent_of_the_mean_size": 6.9, "mean_absolute_difference_in_changes_between_members_as_percent_of_their_mean_size": 4.8}, "TASK against r²SCAN+rVV10": {"on_each_member's_sign": {"agree": 3, "disagree": 0}, "on_each_pair's_order": {"agree": 3, "disagree": 0}, "mean_difference": 0.323, "mean_absolute_difference_as_percent_of_the_mean_size": 37.3, "mean_absolute_difference_in_changes_between_members_as_percent_of_their_mean_size": 16.1}}}, {"quantity": "the energy over the polar capacitor's, in meV per formula unit", "methods_and_checks": ["Each is a shorted, periodic stack at 0 K, relaxed in r²SCAN+rVV10 in VASP from one domain, with interfaces that the learned potential PET-MAD proposed. The other methods are single points on that structure. The electrodes are strained onto the film, by amounts and in cells that can differ between members. An alloy is one ordered arrangement. A stack with an electrode of pure Fe, Co or Ni has collinear spin, and any other has no spin, even if it's magnetic. These energies have no measured values to be checked against. Faces of nearly the same energy can have very different barriers, and the search can miss a lower one. Between HfO₂, Hf₀.₅Zr₀.₅O₂ and ZrO₂ on one electrode, beyond the usual shift between those films, 30% of the barriers differed by over 0.25 eV (14% of their mean), and the worst by 2.5 eV, which can reverse the change on switching. So such a difference may come from the face that was found, and not from the film or electrode."], "members": [{"member": "monoclinic (P2₁/c)", "note": "The film is reconstructed at a face, which can move a barrier by several tenths of an eV. It has doubts on spin.", "r²SCAN+rVV10": 3.25, "PBEsol": -14.71, "LDA": -2.88, "RPBE": -52.42}, {"member": "tetragonal (P4₂/nmc)", "r²SCAN+rVV10": 48.38, "PBEsol": 39.57, "LDA": 30.9, "RPBE": 54.64}], "agreement": {"margin": 3.0, "all methods": {"on_each_member's_sign": {"agree": 1, "disagree": 1}, "on_each_pair's_order": {"agree": 1, "disagree": 0}}, "PBEsol against r²SCAN+rVV10": {"on_each_member's_sign": {"agree": 1, "disagree": 1}, "on_each_pair's_order": {"agree": 1, "disagree": 0}, "mean_difference": -13.4, "mean_absolute_difference_as_percent_of_the_mean_size": 51.8, "mean_absolute_difference_in_changes_between_members_as_percent_of_their_mean_size": 20.3}, "LDA against r²SCAN+rVV10": {"on_each_member's_sign": {"agree": 1, "disagree": 0, "too_close_to_tell": 1}, "on_each_pair's_order": {"agree": 1, "disagree": 0}, "mean_difference": -11.8, "mean_absolute_difference_as_percent_of_the_mean_size": 45.7, "mean_absolute_difference_in_changes_between_members_as_percent_of_their_mean_size": 25.1}, "RPBE against r²SCAN+rVV10": {"on_each_member's_sign": {"agree": 1, "disagree": 1}, "on_each_pair's_order": {"agree": 1, "disagree": 0}, "mean_difference": -24.7, "mean_absolute_difference_as_percent_of_the_mean_size": 119.9, "mean_absolute_difference_in_changes_between_members_as_percent_of_their_mean_size": 137.2}}}]}